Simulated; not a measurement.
{"material": "amorphous Si₆₆Al₁₉Ti₉Mg₆ oxide", "family": "silicate, aluminate and oxynitride glasses", "design": {"Al": 19, "Mg": 6, "Sr": 0, "La": 0, "Y": 0, "Sc": 0, "Ta": 0, "Ti": 9, "nitrogen": 0}, "nominal_atomic_percent": {"Si": 23.2, "Al": 6.68, "Ti": 3.16, "Mg": 2.11, "O": 64.85}, "method": "One small cell of this glass, which a learned potential quenched from the melt. r²SCAN in the DFT code relaxed the atoms without spin, in a cell whose volume the potential had set, and HSE06 was run on the result. A gap lies between a cell's highest filled and lowest empty levels at Γ, so tail and defect states count. The formation energy is from the elements' crystals and O₂ and N₂ molecules, with no correction. The quench is many orders of magnitude faster than any real melt's, and the glass has no hydrogen or pores, so a deposited film may be denser or lighter. This composition may crystallise or unmix when it is really melted.", "check_against_measurements": "None of these values has been checked against measurements.", "atoms_in_the_cell": {"Al": 6, "Mg": 1, "O": 54, "Si": 19, "Ti": 3}, "shows_crystalline_order": false, "formation_energy_ev_per_atom": -2.968, "r2scan_gap_ev": 3.648, "hse06_gap_ev": 5.036, "relaxation": {"converged": true, "steps": 6, "energy_change_ev": -0.097, "largest_force_left_ev_per_angstrom": 0.057}, "structure_from_the_learned_potential": {"cubic_cell_side_angstrom": 10.642, "positions_angstrom": {"Al": [[1.884, 8.005, 7.381], [7.563, 7.324, 9.288], [7.842, 5.306, 3.204], [10.491, 4.692, 4.874], [3.113, 4.462, 9.296], [0.068, 10.01, 9.003]], "Mg": [[8.431, 4.779, 8.032]], "O": [[9.568, 1.481, 2.919], [2.392, 0.567, 1.793], [2.761, 1.079, 5.997], [1.5, 5.109, 4.622], [5.435, 1.764, 5.585], [9.436, 5.24, 6.266], [2.114, 8.817, 0.938], [0.406, 6.843, 0.501], [6.495, 0.894, 9.756], [9.602, 5.773, 3.668], [3.093, 4.105, 0.34], [1.783, 9.239, 6.175], [5.164, 5.493, 0.949], [8.809, 7.063, 7.952], [5.955, 3.323, 10.38], [7.205, 5.525, 9.548], [0.166, 0.501, 5.164], [3.751, 1.688, 3.625], [4.453, 9.93, 2.919], [3.49, 3.544, 5.404], [7.403, 1.677, 1.372], [3.125, 2.975, 8.391], [0.859, 7.593, 3.03], [5.7, 6.371, 6.695], [0.673, 2.584, 9.52], [0.64, 6.753, 7.124], [9.51, 3.048, 0.701], [2.803, 6.475, 1.595], [8.244, 1.532, 5.191], [6.605, 10.364, 4.366], [8.158, 8.103, 0.063], [2.811, 0.312, 9.89], [6.98, 0.377, 7.032], [4.706, 5.371, 8.995], [7.602, 6.291, 1.826], [5.557, 8.04, 4.524], [0.941, 0.467, 7.748], [4.842, 1.345, 1.215], [5.942, 7.759, 8.851], [6.66, 5.624, 4.418], [8.105, 3.667, 2.875], [0.85, 8.44, 8.822], [3.526, 4.393, 2.914], [6.626, 8.783, 2.173], [3.965, 6.058, 4.818], [9.057, 8.249, 2.696], [1.913, 5.682, 9.112], [10.365, 3.02, 4.914], [9.942, 4.854, 9.328], [0.412, 10.591, 10.604], [9.731, 7.749, 5.251], [3.483, 7.473, 7.74], [8.689, 2.725, 8.748], [9.039, 10.315, 8.713]], "Si": [[6.134, 1.819, 0.396], [3.627, 5.095, 1.472], [5.814, 9.249, 3.485], [5.841, 4.93, 10.223], [1.524, 7.439, 1.529], [3.87, 2.005, 5.184], [6.796, 0.856, 5.493], [8.664, 2.478, 1.984], [9.884, 3.268, 9.797], [3.893, 0.714, 2.373], [9.754, 6.821, 6.607], [10.016, 7.395, 3.653], [5.495, 6.503, 5.067], [3.051, 4.784, 4.433], [9.745, 1.611, 4.544], [1.903, 10.356, 0.507], [7.858, 7.856, 1.626], [4.913, 6.856, 8.036], [1.413, 0.146, 6.155]], "Ti": [[2.07, 1.643, 8.87], [7.819, 0.926, 8.525], [0.408, 6.488, 9.336]]}}, "structure_relaxed_by_dft": {"cubic_cell_side_angstrom": 10.642, "positions_angstrom": {"Al": [[1.866, 8.016, 7.38], [7.537, 7.315, 9.28], [7.837, 5.295, 3.193], [10.495, 4.684, 4.854], [3.105, 4.437, 9.288], [0.061, 10.002, 9.039]], "Mg": [[8.453, 4.773, 8.031]], "O": [[9.552, 1.464, 2.928], [2.395, 0.59, 1.809], [2.721, 1.083, 5.959], [1.509, 5.111, 4.624], [5.414, 1.724, 5.603], [9.438, 5.233, 6.264], [2.135, 8.846, 0.948], [0.44, 6.889, 0.496], [6.499, 0.88, 9.736], [9.606, 5.76, 3.65], [3.094, 4.095, 0.332], [1.745, 9.248, 6.175], [5.156, 5.493, 0.927], [8.781, 7.044, 7.937], [5.988, 3.324, 10.376], [7.195, 5.513, 9.526], [0.11, 0.494, 5.19], [3.779, 1.701, 3.61], [4.477, 9.943, 2.886], [3.494, 3.538, 5.4], [7.406, 1.664, 1.364], [3.125, 2.942, 8.393], [0.876, 7.592, 3.037], [5.709, 6.424, 6.682], [0.684, 2.632, 9.54], [0.63, 6.746, 7.154], [9.508, 3.052, 0.724], [2.812, 6.477, 1.597], [8.21, 1.572, 5.197], [6.62, 10.355, 4.359], [8.176, 8.077, 0.045], [2.828, 0.357, 9.916], [6.997, 0.361, 7.033], [4.69, 5.356, 8.973], [7.586, 6.281, 1.818], [5.555, 8.033, 4.479], [0.944, 0.475, 7.764], [4.841, 1.371, 1.195], [5.912, 7.758, 8.88], [6.669, 5.625, 4.423], [8.09, 3.64, 2.898], [0.858, 8.451, 8.838], [3.543, 4.399, 2.913], [6.646, 8.792, 2.145], [3.966, 6.056, 4.834], [9.064, 8.224, 2.68], [1.906, 5.686, 9.14], [10.362, 3.011, 4.92], [9.933, 4.866, 9.371], [0.425, 10.623, 10.612], [9.762, 7.724, 5.248], [3.465, 7.459, 7.724], [8.708, 2.712, 8.763], [9.033, 10.318, 8.739]], "Si": [[6.147, 1.812, 0.373], [3.631, 5.093, 1.464], [5.831, 9.252, 3.458], [5.837, 4.924, 10.212], [1.555, 7.468, 1.547], [3.86, 1.989, 5.177], [6.787, 0.838, 5.495], [8.657, 2.464, 1.995], [9.88, 3.282, 9.827], [3.909, 0.726, 2.357], [9.754, 6.809, 6.608], [10.026, 7.379, 3.642], [5.501, 6.513, 5.052], [3.064, 4.78, 4.43], [9.718, 1.614, 4.549], [1.913, 10.388, 0.523], [7.861, 7.843, 1.616], [4.902, 6.867, 8.022], [1.379, 0.154, 6.155]], "Ti": [[2.043, 1.642, 8.89], [7.83, 0.929, 8.519], [0.412, 6.482, 9.375]]}}, "run_times": ["a learned potential's quench at 7 K/ps in LAMMPS, 4 melts to a run, 4 runs (398 to 401 atoms): 3,956 to 4,018 s each on 4 vCPUs (AMD EPYC).", "a learned potential's quench of 6 small cells in LAMMPS (82 atoms): 204 s on 4 vCPUs (AMD EPYC).", "r²SCAN relaxation, 6 runs (80 to 83 atoms): 20 to 87 s each on 16 vCPUs (AMD EPYC).", "r²SCAN single point, 6 runs (80 to 83 atoms): 7 to 14 s each on 16 vCPUs (AMD EPYC, Intel Xeon).", "HSE06 single point, 6 runs (80 to 83 atoms): 19 to 29 s each on 16 vCPUs (AMD EPYC, Intel Xeon)."]}